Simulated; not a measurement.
{"formula": "Nb3O7F", "space_group": "Cm", "property": "phonon spectrum", "method": {"name": "harmonic phonons by finite displacements in r²SCAN", "program": "The DFT code for the forces and phonopy 4.13 for the dynamical matrices, with our own scripts for the force constants, their interpolation and the sums", "known_error": "In our tests of r²SCAN on insulators without moments, the highest optical frequency at Γ, without any longitudinal shift, was typically 1.3% from the measured one (91 crystals) and the entropy at 298 K 1.2% (62), with nine in ten within about 6 and 4%, but one soft polar mode was 30% too low. Those tests had phonopy's usual interpolation, and not this one, which hasn't been tested against measurement. It's least sure for the softest sound waves, which it can make too stiff or too soft, and so for the displacements, above all in layers, chains or molecules."}, "notes": ["The force constants are from frozen waves at 6 distinct wavevectors, on a superlattice that is at least 7 Å across.", "The LO–TO splitting is from Born charges and ε∞ found by perturbation theory with r²SCAN.", "The optical frequencies at Γ are without the shift of the longitudinal modes.", "On a superlattice under 10 Å across the displacements may be off by 5% or more, since it has few of the long waves on which they rest.", "The sums over the modes are given whether or not the crystal survives to each temperature, and leave out anharmonicity and thermal expansion.", "An instability between the calculated wavevectors could be missed, as could a weak one to a uniform strain.", "The Debye temperature is that of a Debye spectrum with the same mean frequency, and can lie far from the usual one, which rests on the sound waves.", "Wavevectors q are in the reciprocal axes of the conventional cell.", "The remaining notes are on the crystal's structure and ground state.", "The gap in r²SCAN is typically 20 to 30% too narrow, by our tests."], "structure": {"cell": {"a": 10.667, "b": 6.418, "c": 3.943, "beta": 90.16}, "sites": [["Nb", "2a", 0, 0, 0], ["Nb", "2a", 0.3019, 0, 0.1137], ["Nb", "2a", 0.6045, 0, 0.0911], ["O", "2a", 0.302, 0, 0.5639], ["O", "2a", 0.6134, 0, 0.5434], ["O", "2a", 0.9913, 0, 0.5493], ["O", "4b", 0.1569, 0.192, 0.0439], ["O", "4b", 0.4475, 0.1922, 0.0556], ["F", "2a", 0.8024, 0, 0.0476]], "relaxed_in": "r²SCAN", "starting_structure": "a guess, made by putting other elements into another crystal's structure, and relaxing or resizing it with learned potentials"}, "values": {"has_imaginary_modes": false, "highest_frequency_cm-1": 999, "optical_frequencies_at_gamma_cm-1": [104, 131, 152, 183, 193, 206, 213, 237, 243, 246, 260, 262, 291, 300, 307, 327, 341, 345, 368, 428, 454, 487, 492, 531, 645, 669, 670, 724, 732, 861], "highest_longitudinal_frequency_at_gamma_cm-1": 990, "frequencies_at_zone_boundary_cm-1": {"q = (1, 0, 1/2)": [49, 107, 116, 154, 170, 183, 205, 213, 234, 237, 272, 275, 286, 292, 305, 308, 315, 338, 370, 377, 402, 412, 414, 479, 498, 537, 570, 616, 719, 734, 927, 966, 978], "q = (0, 0, 1/2)": [65, 66, 99, 122, 134, 161, 198, 235, 245, 261, 280, 280, 282, 298, 320, 322, 326, 348, 357, 387, 388, 391, 412, 443, 476, 477, 519, 659, 674, 774, 925, 960, 999], "q = (1/2, 1/2, 0)": [89, 92, 96, 129, 143, 144, 186, 191, 211, 212, 230, 232, 243, 261, 270, 276, 288, 326, 327, 338, 344, 384, 440, 489, 506, 548, 644, 660, 671, 724, 746, 756, 837], "q = (1/2, 1/2, 1/2)": [91, 112, 139, 141, 153, 164, 176, 224, 243, 256, 269, 282, 291, 294, 300, 309, 319, 329, 347, 365, 392, 410, 424, 461, 493, 525, 609, 652, 685, 746, 934, 948, 985], "q = (1, 0, 0)": [92, 97, 104, 113, 141, 172, 173, 200, 204, 204, 217, 228, 236, 246, 258, 294, 307, 316, 331, 338, 362, 403, 461, 495, 511, 551, 626, 639, 658, 673, 724, 823, 841]}, "dispersion_cm-1": {"(ζ, 0, 0)": {"ζ = 0": [0, 0, 0, 104, 131, 152, 190, 206, 213, 228, 237, 243, 260, 262, 277, 292, 300, 307, 334, 341, 359, 428, 428, 454, 492, 531, 632, 657, 670, 674, 726, 798, 861], "ζ = 1/2*": [51, 69, 110, 128, 133, 147, 190, 195, 199, 217, 233, 239, 246, 248, 263, 286, 301, 307, 333, 355, 360, 407, 444, 487, 512, 520, 636, 652, 658, 673, 725, 806, 856], "ζ = 1": [92, 97, 104, 113, 141, 172, 173, 200, 204, 204, 217, 228, 236, 246, 258, 294, 307, 316, 331, 338, 362, 403, 461, 495, 511, 551, 626, 639, 658, 673, 724, 823, 841]}, "(0, ζ, 0)": {"ζ = 0": [0, 0, 0, 104, 131, 152, 183, 193, 206, 237, 240, 246, 259, 261, 291, 300, 301, 313, 327, 341, 345, 368, 442, 454, 487, 531, 645, 669, 670, 724, 732, 769, 861], "ζ = 1/2*": [77, 107, 114, 122, 124, 154, 181, 190, 204, 216, 223, 240, 250, 258, 270, 277, 292, 321, 328, 334, 340, 391, 454, 494, 504, 533, 642, 661, 675, 724, 750, 756, 834], "ζ = 1": [92, 97, 104, 113, 141, 172, 173, 200, 204, 204, 217, 228, 236, 246, 258, 294, 307, 316, 331, 338, 362, 403, 461, 495, 511, 551, 626, 639, 658, 673, 724, 823, 841]}, "(0, 0, ζ)": {"ζ = 0": [0, 0, 0, 104, 131, 152, 183, 194, 206, 213, 237, 243, 246, 260, 262, 291, 300, 307, 335, 341, 368, 393, 428, 454, 489, 492, 531, 659, 670, 702, 728, 861, 990], "ζ = 1/4*": [54, 54, 110, 140, 163, 174, 195, 209, 222, 234, 242, 256, 256, 263, 296, 310, 312, 317, 357, 364, 364, 390, 424, 449, 482, 486, 525, 664, 677, 757, 829, 900, 994], "ζ = 1/2": [65, 66, 99, 122, 134, 161, 198, 235, 245, 261, 280, 280, 282, 298, 320, 322, 326, 348, 357, 387, 388, 391, 412, 443, 476, 477, 519, 659, 674, 774, 925, 960, 999]}}, "density_of_states": {"bin_width_cm-1": 50, "percent_of_modes": [0, 3, 10, 10, 12, 13, 10, 7, 4, 6, 4, 2, 2, 5, 3, 2, 1, 2, 2, 2]}, "mean_frequency_cm-1": 380, "mean_frequency_by_element_cm-1": {"Nb": 256, "O": 446, "F": 289}, "debye_temperature_of_the_mean_frequency_K": 730, "widest_gap_cm-1": 0, "zero_point_energy_meV_per_atom": 70.7, "vibrational_free_energy_meV_per_atom": {"50 K": 71, "100 K": 69, "200 K": 61, "298 K": 46, "600 K": -36, "1000 K": -199}, "vibrational_entropy_J_per_K_mol_atoms": {"50 K": 0.8, "100 K": 3.9, "200 K": 11.5, "298 K": 18.3, "600 K": 33.0, "1000 K": 45.0}, "isochoric_heat_capacity_J_per_K_mol_atoms": {"50 K": 2.2, "100 K": 7.4, "200 K": 14.8, "298 K": 18.6, "600 K": 22.9, "1000 K": 24.1}, "isochoric_specific_heat_at_298_K_J_per_g_K": 0.501, "mean_on_site_force_constant_N_per_m": {"Nb": 494, "O": 242, "F": 114}, "rms_displacement_along_one_axis_at_298_K_Å": {"Nb": 0.056, "O": 0.087, "F": 0.099}, "rms_displacement_along_one_axis_at_0_K_Å": {"Nb": 0.031, "O": 0.058, "F": 0.062}, "rms_displacement_by_axis_at_298_K_Å": {"Nb": {"a": 0.054, "b": 0.06, "c": 0.054}, "O": {"a": 0.084, "b": 0.089, "c": 0.087}, "F": {"a": 0.068, "b": 0.086, "c": 0.132}}}, "ground_state": {"method": "r²SCAN", "program": "dft", "energy_above_hull_meV_per_atom": 1, "magnetic_order": "none"}, "notes_on_the_results": {"notes": ["For the interpolation, each force constant, apart from the dipoles' part, which is summed by Ewald's method, is shared among its pair's periodic images, with weights that fall as the seventh power of their distance, and the shares are then adjusted to meet Born and Huang's conditions of rotational invariance and zero stress. That leaves the modes at the superlattice's own wavevectors as they were calculated.", "The zone's boundary is listed only where a wave doubles the cell. The softest mode there has 92% of its kinetic energy on O. O moves furthest.", "The spectrum has no gap wider than 6 cm⁻¹.", "The dispersion's lines are in the reciprocal axes of the conventional cell, and run from Γ up to the wave that doubles the primitive cell. A point with * is interpolated, which is least sure for the lowest branches, and can make a real mode imaginary, or an imaginary one real. At ζ = 0 the longitudinal modes have their shift for that direction. On a superlattice under 10 Å across, a low mode with * can be off by half or more, as one was in our test of HfVGe."]}, "run_times": {"this_property": ["r²SCAN single point, 41 runs (11 atoms, 128 k-points): 11 to 19 s each on 4 vCPUs (AMD EPYC), summing to 11 min.", "r²SCAN single point, 126 runs (22 atoms, 64 k-points): 9 to 29 s each on 16 vCPUs, summing to 25 min.", "r²SCAN DFPT permittivity and Born charges with their ground state (11 atoms, 72 k-points, further k-points of its own for the field's response): 15 s on 16 vCPUs (AMD EPYC).", "phonopy, phonon spectrum and thermal properties from given force constants (11 atoms): 5 s on 4 vCPUs (AMD EPYC).", "phonopy, phonon spectrum and thermal properties from given force constants (11 atoms): 27 s on 1 vCPU (Intel Xeon).", "phonopy, phonon density of states from given force constants (11 atoms): 11 s on 1 vCPU (Intel Xeon).", "phonopy, phonon dispersion from given force constants (11 atoms): 1 s on 1 vCPU (Intel Xeon).", "Together these used 7.4 vCPU-hours."]}}